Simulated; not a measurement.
{"formula": "Sr2Zn2Sb2O", "space_group": "P6_3/mmc", "property": "Seebeck coefficient against doping and temperature", "of": {"carriers": "holes"}, "method": {"name": "Boltzmann equation at a constant relaxation time, on r²SCAN's bands with spin–orbit coupling", "program": "The DFT code and BoltzTraP2 26.3.1", "known_error": "In our tests on 18 doped crystals with gaps under 1 eV in r²SCAN, it missed 76 measured coefficients by 24 μV/K in the median, and nine in ten by under 100. Our checks add no k-points between the lines that a note describes, so a value can occasionally be off by several times what they show, above all where many bands cross near an edge, as in a supercell."}, "notes": ["Each mass is that of one parabolic band with as many holes and the same conductivity or Seebeck coefficient. Those are of the holes alone, and count the undoped crystal's own among them.", "The values without an axis are for grains of all orientations side by side.", "While one sign of carrier conducts, the coefficient depends on how the relaxation time changes with energy, and not on its length. The second set of values has scattering in proportion to the density of states, which in doped crystals missed measurements by more, nearly always falling short, and sometimes had the wrong sign.", "The highest power factor is sought among the dopings of 10¹⁷ to 10²¹ per cm³ that give the coefficient the carriers' own sign, and leave the Fermi level within 0.5 eV of the gap.", "Doping only moves the Fermi level in the static crystal's bands, which is crude at 10²¹ per cm³. Phonon drag and polarons are left out, and whether the crystal can be so doped or so heated isn't calculated.", "The remaining notes are on the crystal's structure and ground state.", "The gap of an oxide of Zn, Cd, In or tetravalent Sn in r²SCAN is often half the real one.", "With spin–orbit coupling a gap in r²SCAN is usually too narrow, so it needn't be nearer the real one than the gap without."], "caution": "Some of these results are doubtful; see the notes after them.", "values": {"net_doping_per_cm3": [1e+18, 1e+19, 1e+20, 1e+21], "seebeck_coefficient_microvolt_per_K": {"300 K": [305, 134, 47, null], "600 K": [412, 226, 95, null], "900 K": [283, 291, 139, null]}, "seebeck_coefficient_with_scattering_by_density_of_states_microvolt_per_K": {"300 K": [244, 75, 11, null], "600 K": [336, 149, 29, null], "900 K": [347, 206, 57, null]}, "seebeck_coefficient_by_axis_microvolt_per_K": {"a": {"300 K": [304, 133, 47, null], "600 K": [412, 226, 95, null], "900 K": [292, 290, 138, null]}, "c": {"300 K": [319, 146, null, null], "600 K": [422, 235, null, null], "900 K": [null, null, null, null]}}, "conductivity_over_relaxation_time_1e18_per_ohm_m_s": {"300 K": [0.15, 1.3, 7.9, null], "600 K": [0.12, 1.1, 7.5, null], "900 K": [0.13, 0.89, 7.0, null]}, "conductivity_over_relaxation_time_by_axis_1e18_per_ohm_m_s": {"a": {"300 K": [0.22, 1.9, 11, null], "600 K": [0.16, 1.5, 11, null], "900 K": [0.19, 1.3, 9.8, null]}, "c": {"300 K": [0.024, 0.23, null, null], "600 K": [0.02, 0.19, null, null], "900 K": [null, null, null, null]}}, "undoped_seebeck_coefficient_microvolt_per_K": {"600 K": -11, "900 K": -68}, "undoped_seebeck_coefficient_with_scattering_by_density_of_states_microvolt_per_K": {"600 K": 479, "900 K": 287}, "undoped_seebeck_coefficient_by_axis_microvolt_per_K": {"a": {"600 K": 15, "900 K": -50}, "c": {"600 K": -296, "900 K": null}}, "undoped_conductivity_over_relaxation_time_1e18_per_ohm_m_s": {"600 K": 0.0053, "900 K": 0.096}, "undoped_conductivity_over_relaxation_time_by_axis_1e18_per_ohm_m_s": {"a": {"600 K": 0.0072, "900 K": 0.13}, "c": {"600 K": 0.0014, "900 K": null}}, "undoped_carriers_of_each_sign_per_cm3": {"600 K": 2.5e+16, "900 K": 5.2e+17}, "fermi_level_below_the_valence_band_top_eV": {"300 K": [-0.03, 0.06, 0.22, null], "600 K": [-0.12, 0.01, 0.21, null], "900 K": [-0.23, -0.06, 0.18, null]}, "conductivity_mass_in_electron_masses": {"300 K": [0.19, 0.21, 0.35, null], "600 K": [0.24, 0.26, 0.37, null], "900 K": [0.31, 0.32, 0.4, null]}, "seebeck_mass_in_electron_masses": {"300 K": [0.23, 0.24, 0.34, null], "600 K": [0.27, 0.28, 0.36, null], "900 K": [0.31, 0.32, 0.39, null]}, "highest_power_factor_over_relaxation_time_1e10_W_per_m_K2_s": {"300 K": 2.4, "600 K": null, "900 K": null}, "doping_at_that_power_factor_per_cm3": {"300 K": 9e+18, "600 K": null, "900 K": null}, "seebeck_coefficient_at_that_power_factor_microvolt_per_K": {"300 K": 143, "600 K": null, "900 K": null}, "with_a_coefficient_of_at_least_100_microvolt_per_K": {"highest_power_factor_over_relaxation_time_1e10_W_per_m_K2_s": {"600 K": 6.9, "900 K": 14}, "doping_at_that_power_factor_per_cm3": {"600 K": 6e+19, "900 K": 2e+20}, "seebeck_coefficient_at_that_power_factor_microvolt_per_K": {"600 K": 120, "900 K": 100}}, "gap_of_these_bands_eV": 0.72}, "structure": {"cell": {"a": 4.458, "c": 19.675}, "sites": [["Sr", "2a", 0, 0, 0], ["Sr", "2b", 0, 0, 0.25], ["Zn", "4f", "1/3", "2/3", 0.1478], ["Sb", "4f", "1/3", "2/3", 0.6098], ["O", "2c", "1/3", "2/3", 0.25]], "relaxed_in": "r²SCAN", "starting_structure": "a guess, made by putting other elements into another crystal's structure, and relaxing or resizing it with learned potentials"}, "ground_state": {"method": "r²SCAN", "program": "dft", "energy_above_hull_meV_per_atom": 0, "magnetic_order": "none"}, "notes_on_the_results": {"notes": ["The undoped crystal's own electrons and holes change the coefficient by 10 μV/K or more up to 10¹⁸ per cm³ at 900 K, and the second set's often at heavier doping and lower temperature too. Those values hang on the gap, and on giving electrons and holes the same relaxation time. r²SCAN usually makes a gap too narrow. HSE06 gives these bands a gap of 0.94 eV.", "The bands have a gap of 0.72 eV, against a gap of 0.92 eV without spin–orbit coupling.", "The sums count the calculated bands' states within 1.2 eV of the band edges, with BoltzTraP2's limit on the Fermi function's argument (fd._FD_XMAX) set to 60. For the second set, our script finds the mean squared velocity at each energy in bins of 0.005 meV, on up to eight randomly shifted k-meshes.", "BoltzTraP2 interpolated the bands from 262 k-points that symmetry leaves distinct, and misses further points near the edges by about 1 meV. The crystal's lattice planes lie up to 19.7 Å apart, so each k-point near a band edge was put on a line of 16 across the zone, at right angles to those planes. As a check, the sums were repeated with lines of half as many, and with a Fourier series that is smoother from one line to the next, each time with other random shifts. That changes the given tables of Seebeck coefficients and conductivities by 5% or less, with a coefficient's size taken as at least 86 μV/K and at most 500. Any that it changes by over 5%, or doesn't give, is null, as is an axis's coefficient wherever its conductivity is. So is any mass or power factor that rests on one, or itself changes by over 10%, or whose best doping isn't settled.", "The undoped values hang on the gap, and the coefficient above all on the assumption that electrons and holes have the same relaxation time. At 600 and 900 K the two sets disagree even in its sign, so the bands alone don't settle it. At 600 K they hold only for a perfect crystal, since a real one's defects can outnumber so few carriers. At 300 K so few carriers cross the gap that they aren't given.", "A Seebeck coefficient is also null where the Fermi level would lie over 0.5 eV beyond the gap, which wasn't calculated."]}, "run_times": {"this_property": ["r²SCAN+SOC single point with band energies, 4 runs (14 atoms, 98 k-points): from 16 s (bands at 9 k-points) to 38 s (bands at 60 k-points) on 16 vCPUs (AMD EPYC), summing to 1.9 min.", "r²SCAN+SOC single point with band energies (14 atoms, 98 k-points, bands at 148 k-points): 2.5 min on 16 vCPUs (Intel Xeon).", "BoltzTraP2, band interpolation and Boltzmann transport, 3 runs (14 atoms, 15 bands): from 22 s to 28 s (both of those: 262 irreducible k-points) on 4 vCPUs (AMD EPYC), summing to 76 s.", "Together these used 76 vCPU-minutes."]}}